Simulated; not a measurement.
{"formula": "Ca3NbAs3O", "space_group": "Pnma", "property": "band gap", "method": {"name": "HSE06, without phonons or spin–orbit coupling, but for the values that name the coupling", "program": "dft", "known_error": "In our tests on 150 semiconductors to which it gave 1 to 4 eV, HSE06 missed the measured gap by 0.3 eV on average, and was up to about 1 eV too narrow in ionic ones."}, "notes": ["HSE06's band edges were sought on its k-mesh, at points where the ground state's bands lie at or near their edges, and where its own levels pointed to a narrower gap. So a place that symmetry doesn't fix is usually taken from those bands, and is only rough.", "Coordinates of k are in the reciprocal axes of the conventional cell."], "structure": {"cell": {"a": 6.113, "b": 10.315, "c": 12.416}, "sites": [["Ca", "4c", 0.2319, 0.25, 0.126], ["Ca", "8d", 0.2491, 0.5426, 0.3748], ["Nb", "4c", 0.1536, 0.25, 0.5509], ["As", "4c", 0.2383, 0.25, 0.3601], ["As", "8d", 0.2378, 0.5411, 0.128], ["O", "4c", 0.3437, 0.25, 0.9437]], "relaxed_in": "r²SCAN", "starting_structure": "a guess, made by putting other elements into another crystal's structure, and relaxing or resizing it with learned potentials"}, "values": {"band_gap_eV": 1.79, "gap_type": "indirect, but nearly direct", "valence_top_at": "near k = (0, 0.24, 0)", "conduction_bottom_at": "near k = (0.03, 0.33, 0.31)", "least_direct_gap_eV": 1.82, "least_direct_gap_at": "near k = (0, 0.37, 0.11)", "band_gap_with_spin_orbit_eV": 1.77}, "ground_state": {"method": "r²SCAN", "program": "dft", "energy_above_hull_meV_per_atom": 0, "band_gap_eV": 1.48, "magnetic_order": "none"}, "notes_on_the_results": {"notes": ["At their nearest, the two edges' k-points lie 0.17 Å⁻¹ apart.", "The gap with spin–orbit coupling is HSE06's, less the 0.02 eV that the coupling takes from the gap in r²SCAN on this structure."]}, "run_times": {"this_property": ["HSE06 single point with band energies (32 atoms, 18 k-points, bands at 9 k-points): 60 s on 32 vCPUs (AMD EPYC).", "r²SCAN+SOC single point with band energies (32 atoms, 12 k-points, with a search for the band edges over many further k-points): 54 s on 16 vCPUs (AMD EPYC).", "Together these used 46 vCPU-minutes.", "Of these, the runs added for a study of the band edges with spin–orbit coupling (methods run: r²SCAN+SOC) used 14 vCPU-minutes.", "A calculation may also rest on runs that weren't added for it."]}}